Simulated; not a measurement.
{"material": "C2/m NbSb₂(001) on I4/mmm Sr₃Ti₂O₇(001)", "family": "metals on semiconductors and insulators", "design": {"substrate": "Sr3Ti2O7", "film": "NbSb2", "fit": 1}, "method": "One abrupt interface between two stoichiometric slabs in vacuum, at 0 K, with the film strained to the substrate. Indices are on the axes of each space group's standard setting. Each crystal was relaxed beforehand in r²SCAN+rVV10 in VASP. The learned potential PET-MAD ranked its faces and endings, and with D3 chose the arrangement, and but for magnetic metals and some other magnets set the film's thinning and inner displacements and each slab's far face, which DFT holds as they are. r²SCAN+rVV10 in our DFT code (PAW, 480 eV, dipole correction) relaxed up to 6 Å on each side of the interface, and the same atoms of each slab alone, for up to three pairs of endings. The values are those of the pair with the highest work of separation less the cost of its two cuts, which is the potential's less what the bare slabs gain in DFT. Band edges are those of the unstrained bulk crystals in HSE06, plus any spin–orbit shift from r²SCAN in VASP, lined up by the atoms' potentials in each slab's middle, and followed to the interface along any field there.", "check_against_measurements": {"summary": "The barriers were compared with published measurements on 249 pairs, whatever face was measured and with a pair's two barriers related by its measured gap, and were 0.45 eV off for electrons and 0.53 for holes (root mean square), with the largest misses on wide gaps. Their differences between two substrates under one metal beat predicting none, though for electrons only narrowly without the gaps of over 5 eV, but those between two metals on one substrate didn't: they were 0.44 eV off against 0.38, though 70% of those measured at 0.2 eV or more had the right sign. The works were compared with those of 62 pairs, mostly from liquid drops on ceramics or glass and then raised by 28% (the median by which the solid metals' calculated surface energies exceed their liquids' measured surface tensions), and were 0.76 J/m² too high on average, most of all on nitrides, SiC and diamond, and their differences were worse than predicting none (1.04 against 0.54 J/m²). The dipole is unchecked. Where two metals' barriers were calculated to differ by 0.65 eV or more, the measured difference was typically a third of that, so a ranking of metals is the calculation's, and may not hold in real contacts. The 25 electron barriers that were calculated at 0.6 eV or less, with 1.5 eV or more for holes, were 0.5 eV too low on average. About a fifth of the library was added after this comparison: most of its magnets, ordered alloys and semimetals, every crystal of over 24 atoms, and those with Pr, Nd or a noble gas. Eleven electron barriers with those metals, seven of them Cr's, were then 0.77 eV off, or 0.43 without Cr on BN, which was 2.2 eV too low. Three more were stopped unfinished.", "properties": {"electron barrier": {"bar": "missed, with an error in a change of substrate of 0.63 eV, against a bar of 0.40 and 1.31 for predicting no change", "least_change_taken_as_resolved": "0.65 eV"}, "hole barrier": {"bar": "missed, with an error in a change of substrate of 0.80 eV, against a bar of 0.40 and 1.71 for predicting no change", "least_change_taken_as_resolved": "0.8 eV"}}, "failed": {"a barrier's change between two metals on one substrate": "an error of 0.44 eV, against a bar of 0.40 and 0.38 for predicting no change", "work of separation": "an error in a change of 1.04 J/m², against a bar of 0.45 and 0.54 for predicting no change"}}, "known_limit": "Against measurements of liquid metals on crystals with a gap, this method's works of separation did worse than predicting no change. They are those of ideal, clean faces, and can be many times the measured ones, above all on diamond, SiC and nitrides. Our DFT code often warns that a k-mesh, which is shifted off Γ, lacks the crystal's symmetry. For 107 bulk crystals with that warning, the HSE06 gaps were within 0.1 eV of VASP's. Its effect on the slabs is untested.", "warnings": ["Nothing tests how far the two crystals would react in time, or whether this interface could be grown. Other faces, endings or oxygen contents can give very different values."], "caution": "Some of these results are doubtful; see the notes after them.", "substrate": {"formula": "Sr3Ti2O7", "space_group": "I4/mmm", "lattice_lengths_A": [3.896, 3.896, 20.329], "face": "(001)", "cells_in_the_ending": 1, "outer_planes_before_relaxing": "SrO, TiO₂ at 2.0 Å", "on_the_relaxed_bare_face": "each element's outermost atom lies at a depth of 0.0 Å for O, 0.2 Å for Sr and 1.9 Å for Ti", "hse06_gap_eV": 3.45, "r2scan_rvv10_gap_without_spin_orbit_coupling_eV": 2.35, "spin_orbit_coupling_included": true, "bare_ionisation_energy_eV": 4.75, "bare_electron_affinity_eV": 1.3}, "film": {"formula": "NbSb2", "space_group": "C2/m", "lattice_lengths_A": [10.262, 3.658, 8.371], "face": "(001)", "cells_in_the_ending": 1, "outer_planes_before_relaxing": "Nb, Sb at 0.6 Å, Sb at 2.2 Å, Nb at 2.8 Å", "on_the_relaxed_bare_face": "each element's outermost atom lies at a depth of 0.0 Å for Sb and 0.1 Å for Nb", "note": "The lattice lengths are the unstrained crystal's, and the bare levels the strained film's.", "bare_work_function_eV": 3.87}, "fit": "5 cells of NbSb₂(001) on 6 of Sr₃Ti₂O₇(001), with [110] along [1-10], in 91.1 Å² and 204 atoms; the film is strained by +1.9% and −4.7% in the plane and +1.3% along its normal", "values": {"electron_barrier_eV": -0.11, "hole_barrier_eV": 3.57, "work_of_separation_J_per_m2": 1.19, "shortest_distance_across_A": 1.91, "interface_dipole_eV": 2.68}, "standard_errors": {"electron_barrier_eV": 0.2, "hole_barrier_eV": 0.2, "interface_dipole_eV": 0.2}, "definitions": {"electron_barrier_eV": "The substrate's conduction edge less the Fermi level.", "hole_barrier_eV": "The Fermi level less the substrate's valence edge.", "work_of_separation_J_per_m2": "The energy to part the interface into two relaxed slabs, with the film still strained.", "shortest_distance_across_A": "The shortest distance between an atom of the substrate and one of the film.", "interface_dipole_eV": "How far joining raises the film's levels against the substrate's, from where a common vacuum level puts them.", "standard_errors": "Rough allowances for tied endings, a field in a slab, charge in r²SCAN's bands or a semimetal's gap on the k-mesh. They aren't statistical, and leave out the method's own error."}, "search": ["the learned potential PET-MAD, with D3's dispersion, relaxed 30 placings of 3 pairs of endings, and has a work of separation of 1.47 J/m² for this one", "Sr₃Ti₂O₇ ends, before relaxing and in one cell of its face, in SrO, TiO₂ at 2.0 Å", "NbSb₂ ends, before relaxing and in one cell of its face, in Nb, Sb at 0.6 Å, Sb at 2.2 Å, Nb at 2.8 Å"], "other_endings": ["in the same DFT with NbSb₂ ending in Sb, Nb at 2.0 Å, Sb at 2.6 Å, which ranks 0.54 J/m² behind: electron barrier 1.54 eV, hole barrier 1.92 eV, dipole +1.89 eV and work of separation 0.55 J/m², with a bare work function of 4.72 eV for NbSb₂ and Sb–O nearest across (its joined cell's furthest atom, of Sb, moved 1.74 Å; less sure, for a rearranged joined cell, a rearranged bare slab and the start of a reaction or of mixing)", "in the same DFT with NbSb₂ ending in Sb, Sb at 0.5 Å, Nb at 2.5 Å, which ranks 0.83 J/m² behind: electron barrier 2.66 eV, hole barrier 0.79 eV, dipole +0.80 eV and work of separation 0.39 J/m², with a bare work function of 4.76 eV for NbSb₂ and Sb–O nearest across (its joined cell's furthest atom, of Sb, moved 0.49 Å)"], "bonding": "shortest distance across 1.91 Å (Nb–O, the film's atom first); contacts within 1.17 times their covalent radii and 0.7 Å of both atoms' shortest: Nb–O 4.4 per nm² at 1.91–1.94 Å, Nb–Sr 1.1 per nm² at 3.18 Å, Sb–Sr 6.6 per nm² at 3.30–3.89 Å", "structure": {"cell_A": [[3.896, 3.896, 0.0], [-11.688, 11.688, 0.0], [0.0, 0.0, 48.0]], "symbols": "O Sr Ti O O Sr O O O Ti Sr O O Sr Ti O O Sr O O O Ti Sr O O Sr Ti O O Sr O O O Ti Sr O O Sr Ti O O Sr O O O Ti Sr O O Sr Ti O O Sr O O O Ti Sr O O Sr Ti O O Sr O O O Ti Sr O O Sr Ti O O Sr O O O Ti Sr O O Sr Ti O O Sr O O O Ti Sr O O Sr Ti O O Sr O O O Ti Sr O O Sr Ti O O Sr O O O Ti Sr O O Sr Ti O O Sr O O O Ti Sr O O Sr Ti O O Sr O O O Ti Sr O Sb Sb Nb Sb Sb Nb Sb Sb Nb Sb Sb Nb Sb Sb Nb Sb Sb Nb Sb Sb Nb Sb Sb Nb Sb Sb Nb Sb Sb Nb Sb Sb Nb Sb Sb Nb Sb Sb Nb Sb Sb Nb Sb Sb Nb Sb Sb Nb Sb Sb Nb Sb Sb Nb Sb Sb Nb Sb Sb Nb", "substrate_atoms": 144, "positions_from_the_learned_potential_A": [[-3.9, 11.68, 7.35], [-5.84, 9.74, 7.55], [-7.79, 7.79, 9.26], [-3.9, 9.74, 9.3], [-5.85, 11.69, 9.3], [-5.84, 9.74, 11.28], [-3.9, 11.69, 11.26], [-7.79, 9.74, 13.2], [-5.84, 7.79, 13.2], [-7.79, 7.79, 13.23], [-5.84, 9.74, 15.0], [-7.79, 7.79, 15.19], [-5.84, 9.74, 17.48], [-7.79, 7.79, 17.67], [-5.84, 9.74, 19.43], [-5.84, 11.69, 19.46], [-3.9, 9.74, 19.46], [-3.9, 11.69, 21.38], [-5.85, 9.74, 21.38], [-5.83, 7.75, 23.28], [-7.83, 9.75, 23.38], [-5.85, 9.75, 23.39], [-7.76, 7.77, 25.03], [-5.78, 9.74, 25.18], [-7.8, 11.68, 7.35], [-9.73, 9.74, 7.55], [-7.79, 11.69, 9.26], [-7.79, 9.74, 9.3], [-9.74, 11.69, 9.3], [-9.74, 9.74, 11.28], [-7.79, 11.69, 11.26], [-7.79, 13.64, 13.2], [-5.84, 11.69, 13.2], [-7.79, 11.69, 13.23], [-9.74, 9.74, 15.0], [-7.79, 11.69, 15.19], [-5.84, 13.64, 17.48], [-7.79, 11.69, 17.67], [-9.74, 9.74, 19.43], [-9.74, 11.69, 19.46], [-7.79, 9.74, 19.46], [-7.76, 11.65, 21.39], [-9.8, 9.86, 21.48], [-5.85, 11.72, 23.29], [-7.74, 13.65, 23.6], [-5.85, 13.64, 23.31], [-7.71, 11.57, 25.33], [-5.71, 13.05, 25.86], [-0.0, 7.79, 7.35], [-1.94, 5.85, 7.55], [-3.89, 3.9, 9.26], [-0.0, 5.84, 9.3], [-1.95, 7.79, 9.3], [-1.94, 5.85, 11.28], [-0.0, 7.79, 11.26], [-3.9, 5.84, 13.2], [-1.95, 3.9, 13.2], [-3.9, 3.9, 13.23], [-1.95, 5.84, 15.0], [-3.9, 3.9, 15.19], [-1.95, 5.84, 17.48], [-3.9, 3.9, 17.67], [-1.95, 5.84, 19.43], [-1.95, 7.79, 19.46], [-0.0, 5.84, 19.46], [0.04, 7.73, 21.38], [-2.0, 5.92, 21.49], [-2.0, 3.93, 23.39], [-3.94, 5.83, 23.54], [-2.02, 5.84, 23.34], [-0.02, 7.65, 25.23], [-2.29, 5.68, 25.78], [-3.9, 7.79, 7.35], [-5.84, 5.85, 7.55], [-3.89, 7.79, 9.26], [-3.9, 5.84, 9.3], [-5.85, 7.79, 9.3], [-5.84, 5.85, 11.28], [-3.9, 7.79, 11.26], [-3.9, 9.74, 13.2], [-1.95, 7.79, 13.2], [-3.9, 7.79, 13.23], [-1.95, 9.74, 15.0], [-3.9, 7.79, 15.19], [-1.95, 9.74, 17.48], [-3.9, 7.79, 17.67], [-1.95, 9.74, 19.43], [-5.84, 7.79, 19.46], [-3.9, 5.84, 19.46], [-3.94, 7.83, 21.37], [-1.88, 9.62, 21.44], [-1.96, 7.8, 23.66], [-3.85, 9.73, 23.34], [-1.94, 9.73, 23.25], [-3.99, 7.87, 25.19], [-5.91, 6.41, 25.95], [3.89, 3.89, 7.35], [-9.73, 13.64, 7.55], [-11.68, 11.69, 9.26], [-7.79, 13.63, 9.3], [1.95, 3.89, 9.3], [-9.74, 13.64, 11.28], [3.89, 3.89, 11.26], [0.0, 1.95, 13.2], [-9.74, 11.69, 13.2], [0.0, 0.0, 13.23], [1.95, 1.95, 15.0], [0.0, 0.0, 15.19], [1.95, 1.95, 17.48], [0.0, 0.0, 17.67], [1.95, 1.95, 19.43], [1.95, 3.9, 19.46], [-7.79, 13.64, 19.46], [-0.04, 0.06, 21.39], [-9.67, 13.55, 21.52], [-9.69, 11.69, 23.72], [0.07, 1.98, 23.45], [-9.67, 13.64, 23.38], [0.01, 0.17, 25.22], [2.17, 2.22, 25.78], [-0.0, 3.89, 7.35], [-1.94, 1.95, 7.55], [0.01, 3.9, 9.26], [-0.0, 1.95, 9.3], [-1.95, 3.89, 9.3], [-1.94, 1.95, 11.28], [-0.0, 3.89, 11.26], [0.0, 5.84, 13.2], [1.95, 3.9, 13.2], [0.0, 3.9, 13.23], [1.95, 5.84, 15.0], [0.0, 3.9, 15.19], [1.95, 5.84, 17.48], [0.0, 3.9, 17.67], [1.95, 5.84, 19.43], [-1.95, 3.9, 19.46], [-0.0, 1.95, 19.46], [0.0, 3.88, 21.44], [-1.95, 1.95, 21.42], [1.99, 3.88, 23.39], [-0.07, 5.8, 23.47], [1.93, 5.84, 23.46], [-0.03, 3.86, 25.21], [-1.95, 2.0, 25.25], [-3.98, 7.61, 40.65], [-4.52, 10.42, 39.96], [-3.44, 8.7, 37.97], [-6.01, 7.46, 37.38], [-4.71, 10.05, 35.75], [-4.16, 7.26, 35.14], [-6.14, 7.21, 33.12], [-3.46, 8.62, 32.65], [-5.46, 8.57, 30.59], [-4.14, 11.21, 30.0], [-3.57, 8.29, 28.37], [-6.16, 6.98, 27.78], [-7.1, 9.17, 40.65], [-7.64, 11.98, 39.96], [-6.55, 10.26, 37.97], [-5.23, 12.92, 37.38], [-7.83, 11.6, 35.75], [-7.28, 8.82, 35.14], [-5.36, 12.67, 33.12], [-6.58, 10.18, 32.65], [-8.64, 10.09, 30.56], [-7.38, 12.73, 29.87], [-6.72, 9.88, 28.25], [-5.42, 12.69, 27.75], [-10.22, 10.73, 40.65], [0.93, 1.85, 39.96], [-9.67, 11.82, 37.97], [-8.34, 14.48, 37.38], [0.74, 1.48, 35.75], [-6.5, 14.28, 35.14], [-8.47, 14.23, 33.12], [-9.7, 11.74, 32.65], [-7.81, 15.54, 30.65], [1.37, 2.57, 30.28], [-10.1, 11.45, 28.3], [-9.12, 14.16, 27.67], [2.25, 4.49, 40.65], [-2.19, 3.41, 39.96], [-1.1, 1.69, 37.97], [0.23, 4.35, 37.38], [-2.37, 3.03, 35.75], [2.07, 4.15, 35.14], [0.1, 4.1, 33.12], [-1.12, 1.61, 32.65], [0.83, 5.45, 30.64], [-1.79, 4.25, 30.24], [-1.17, 1.44, 28.37], [0.18, 4.11, 28.34], [-0.87, 6.05, 40.65], [-1.41, 8.86, 39.96], [-0.32, 7.14, 37.97], [-2.89, 5.91, 37.38], [-1.59, 8.49, 35.75], [-1.04, 5.7, 35.14], [-3.02, 5.65, 33.12], [-0.35, 7.06, 32.65], [-2.29, 7.0, 30.61], [-4.85, 5.75, 29.97], [-0.26, 6.96, 28.45], [-2.56, 5.57, 27.69]], "relaxed_positions_A": [[-3.9, 11.68, 7.35], [-5.84, 9.74, 7.55], [-7.79, 7.79, 9.26], [-3.9, 9.74, 9.3], [-5.85, 11.69, 9.3], [-5.84, 9.74, 11.28], [-3.9, 11.69, 11.26], [-7.79, 9.74, 13.2], [-5.84, 7.79, 13.2], [-7.79, 7.79, 13.23], [-5.84, 9.74, 15.0], [-7.79, 7.79, 15.19], [-5.84, 9.74, 17.48], [-7.79, 7.79, 17.67], [-5.84, 9.74, 19.43], [-5.84, 11.69, 19.46], [-3.9, 9.74, 19.46], [-3.91, 11.69, 21.38], [-5.85, 9.74, 21.39], [-5.84, 7.74, 23.3], [-7.84, 9.75, 23.39], [-5.86, 9.74, 23.39], [-7.79, 7.75, 25.04], [-5.8, 9.74, 25.2], [-7.8, 11.68, 7.35], [-9.73, 9.74, 7.55], [-7.79, 11.69, 9.26], [-7.79, 9.74, 9.3], [-9.74, 11.69, 9.3], [-9.74, 9.74, 11.28], [-7.79, 11.69, 11.26], [-7.79, 13.64, 13.2], [-5.84, 11.69, 13.2], [-7.79, 11.69, 13.23], [-9.74, 9.74, 15.0], [-7.79, 11.69, 15.19], [-5.84, 13.64, 17.48], [-7.79, 11.69, 17.67], [-9.74, 9.74, 19.43], [-9.74, 11.69, 19.46], [-7.79, 9.74, 19.46], [-7.75, 11.64, 21.37], [-9.81, 9.87, 21.48], [-5.86, 11.72, 23.3], [-7.75, 13.64, 23.65], [-5.86, 13.64, 23.3], [-7.69, 11.57, 25.33], [-5.68, 13.03, 25.95], [-0.0, 7.79, 7.35], [-1.94, 5.85, 7.55], [-3.89, 3.9, 9.26], [-0.0, 5.84, 9.3], [-1.95, 7.79, 9.3], [-1.94, 5.85, 11.28], [-0.0, 7.79, 11.26], [-3.9, 5.84, 13.2], [-1.95, 3.9, 13.2], [-3.9, 3.9, 13.23], [-1.95, 5.84, 15.0], [-3.9, 3.9, 15.19], [-1.95, 5.84, 17.48], [-3.9, 3.9, 17.67], [-1.95, 5.84, 19.43], [-1.95, 7.79, 19.46], [0.0, 5.84, 19.46], [0.05, 7.73, 21.37], [-2.01, 5.93, 21.5], [-2.0, 3.92, 23.39], [-3.94, 5.83, 23.59], [-2.0, 5.83, 23.34], [0.02, 7.66, 25.21], [-2.24, 5.65, 25.82], [-3.9, 7.79, 7.35], [-5.84, 5.85, 7.55], [-3.89, 7.79, 9.26], [-3.9, 5.84, 9.3], [-5.85, 7.79, 9.3], [-5.84, 5.85, 11.28], [-3.9, 7.79, 11.26], [-3.9, 9.74, 13.2], [-1.95, 7.79, 13.2], [-3.9, 7.79, 13.23], [-1.95, 9.74, 15.0], [-3.9, 7.79, 15.19], [-1.95, 9.74, 17.48], [-3.9, 7.79, 17.67], [-1.95, 9.74, 19.43], [-5.84, 7.79, 19.46], [-3.9, 5.84, 19.46], [-3.94, 7.83, 21.35], [-1.87, 9.61, 21.45], [-1.96, 7.8, 23.69], [-3.84, 9.71, 23.35], [-1.94, 9.72, 23.24], [-4.0, 7.86, 25.2], [-5.93, 6.49, 26.07], [3.89, 3.89, 7.35], [-9.73, 13.64, 7.55], [-11.68, 11.69, 9.26], [-7.79, 13.63, 9.3], [1.95, 3.89, 9.3], [-9.74, 13.64, 11.28], [3.89, 3.89, 11.26], [0.0, 1.95, 13.2], [-9.74, 11.69, 13.2], [0.0, 0.0, 13.23], [1.95, 1.95, 15.0], [0.0, 0.0, 15.19], [1.95, 1.95, 17.48], [0.0, 0.0, 17.67], [1.95, 1.95, 19.43], [1.95, 3.9, 19.46], [-7.79, 13.64, 19.46], [-0.05, 0.06, 21.37], [-9.66, 13.54, 21.52], [-9.7, 11.69, 23.75], [0.07, 1.98, 23.48], [-9.68, 13.63, 23.35], [-0.02, 0.16, 25.24], [2.19, 2.23, 25.9], [-0.0, 3.89, 7.35], [-1.94, 1.95, 7.55], [0.01, 3.9, 9.26], [-0.0, 1.95, 9.3], [-1.95, 3.89, 9.3], [-1.94, 1.95, 11.28], [-0.0, 3.89, 11.26], [0.0, 5.84, 13.2], [1.95, 3.9, 13.2], [0.0, 3.9, 13.23], [1.95, 5.84, 15.0], [0.0, 3.9, 15.19], [1.95, 5.84, 17.48], [0.0, 3.9, 17.67], [1.95, 5.84, 19.43], [-1.95, 3.9, 19.46], [0.0, 1.95, 19.46], [-0.0, 3.89, 21.44], [-1.95, 1.94, 21.44], [2.0, 3.86, 23.41], [-0.08, 5.8, 23.47], [1.94, 5.83, 23.46], [-0.03, 3.87, 25.25], [-1.98, 1.97, 25.27], [-3.99, 7.62, 40.74], [-4.53, 10.43, 40.04], [-3.45, 8.71, 38.05], [-6.02, 7.47, 37.47], [-4.72, 10.06, 35.83], [-4.17, 7.27, 35.23], [-6.15, 7.22, 33.2], [-3.47, 8.63, 32.74], [-5.48, 8.57, 30.68], [-4.15, 11.22, 30.12], [-3.58, 8.3, 28.45], [-6.19, 7.05, 27.87], [-7.11, 9.18, 40.74], [-7.65, 11.99, 40.04], [-6.56, 10.27, 38.05], [-5.24, 12.93, 37.47], [-7.84, 11.61, 35.83], [-7.29, 8.83, 35.23], [-5.37, 12.68, 33.2], [-6.59, 10.19, 32.74], [-8.65, 10.09, 30.64], [-7.37, 12.75, 29.94], [-6.73, 9.91, 28.35], [-5.38, 12.68, 27.83], [-10.23, 10.73, 40.74], [0.92, 1.86, 40.04], [-9.68, 11.83, 38.05], [-8.35, 14.49, 37.47], [0.73, 1.48, 35.83], [-6.51, 14.28, 35.23], [-8.48, 14.23, 33.2], [-9.71, 11.75, 32.74], [-7.82, 15.55, 30.73], [1.34, 2.58, 30.35], [-10.1, 11.43, 28.37], [-9.07, 14.18, 27.77], [2.24, 4.5, 40.74], [-2.2, 3.42, 40.04], [-1.11, 1.7, 38.05], [0.22, 4.36, 37.47], [-2.38, 3.04, 35.83], [2.06, 4.15, 35.23], [0.09, 4.1, 33.2], [-1.13, 1.62, 32.74], [0.81, 5.47, 30.7], [-1.79, 4.27, 30.3], [-1.16, 1.49, 28.39], [0.21, 4.18, 28.4], [-0.88, 6.06, 40.74], [-1.42, 8.87, 40.04], [-0.33, 7.15, 38.05], [-2.9, 5.92, 37.47], [-1.6, 8.5, 35.83], [-1.05, 5.71, 35.23], [-3.03, 5.66, 33.2], [-0.36, 7.07, 32.74], [-2.3, 7.0, 30.69], [-4.84, 5.77, 30.04], [-0.24, 7.02, 28.49], [-2.49, 5.62, 27.75]], "largest_force_eV_per_A": 0.065}, "notes_on_the_results": {"warnings": ["The Fermi level has reached r²SCAN's own conduction band, whose carriers hold it back, so the barriers are less sure. The edges are read just behind the relaxed atoms.", "A negative barrier's size isn't reliable, since the edges were corrected after the charge had settled, and the k-mesh misses the band's extremum. It means that there is little or no barrier, and that the other is about the gap.", "NbSb₂ has few states at its Fermi level, which its faces, strain or doping can therefore move, and it's calculated without spin–orbit coupling.", "The crystals have begun to react or mix, and the values include that. These atoms have lost at least half of their shortest bonds to their own crystal, and are bonded to the other: 3 O of Sr₃Ti₂O₇ (from Ti to Nb)."]}, "run_times": ["structure search with the learned potential PET-MAD and D3 (204 atoms): 725 s on 16 vCPUs (AMD EPYC).", "r²SCAN+rVV10 potentials and edges of a bulk crystal in our DFT code (12 atoms): 9 s on 16 vCPUs (AMD EPYC).", "HSE06 band edges of a bulk crystal in our DFT code (12 atoms): 14 s on 16 vCPUs (AMD EPYC).", "r²SCAN+rVV10 relaxation of a slab in our DFT code, 9 runs (60 to 204 atoms): 190 to 4,002 s each on 16 vCPUs (Intel Xeon).", "r²SCAN+rVV10 single point of a slab in our DFT code, 4 runs (144 to 204 atoms): 205 to 1,223 s each on 60 vCPUs (Intel Xeon).", "r²SCAN+rVV10 single point of a slab in our DFT code, 3 runs (60 atoms): 117 to 193 s each on 16 vCPUs (Intel Xeon)."]}